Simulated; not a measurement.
{"series": "Adsorption of the hydrogen halides on 4H-SiC(0001), with one H on each top Si atom, beyond DFT", "what_changes": "the halogen", "about": "These values are gathered from the members' own records, and the series may have further members that aren't given here. A pair of members is compared in the methods that have both. The methods disagree on it if two put it in opposite orders, each by more than any stated margin, and it's otherwise too close to tell if one is within that margin. Signs are counted likewise. A percentage is null where the mean size is within the margin. Agreement between methods doesn't show that they're right.", "quantities": [{"quantity": "adsorption energy, in eV", "methods_and_checks": ["Plane-wave PAW DFT, with one adsorbate in a periodic slab's cell. A learned potential proposed the poses, r²SCAN+rVV10 relaxed the best, and the other functionals took its lowest structure, which they relaxed again on metals and left as it was elsewhere, so another form may be lower in them. Each value is for the lowest structure found in which the adsorbate stays whole, counted from the clean slab and the free adsorbate, and is negative for binding. A member that reacted in every start, or in effect in its lowest structure, is missing. Reactions weren't searched for and no barrier was calculated, so a member with no remark on a lower product may be only metastable too. Members can also differ in their cell, as each one's coverage shows, and unlike surfaces in their slab's thickness and in how fully they're ended. The methods beyond DFT are single points on r²SCAN+rVV10's structures. The RPA takes the whole slab and PBEsol's orbitals, and rSE adds renormalised single excitations. A CCSD(T)-corrected value is RPA+rSE's on the slab, or failing that r²SCAN+rVV10's, plus CCSD(T)'s difference from it on a capped cluster."], "members": [{"member": "HF", "note": "1.0 per nm²; no bond to the surface; in r²SCAN+rVV10 its class is unchecked against measurements; in CCSD(T) its class is unchecked against measurements", "CCSD(T)-corrected": -0.07, "RPA+rSE": -0.09, "RPA": -0.03, "r²SCAN+rVV10": -0.11, "rev-vdW-DF2": -0.1, "RPBE-D3": -0.11, "HSE06-D3": -0.12, "ωB97M-V": -0.09}, {"member": "HCl", "note": "1.0 per nm²; no bond to the surface; in r²SCAN+rVV10 its class is unchecked against measurements; in CCSD(T) its class is unchecked against measurements", "CCSD(T)-corrected": -0.1, "RPA+rSE": -0.1, "RPA": -0.06, "r²SCAN+rVV10": -0.11, "rev-vdW-DF2": -0.12, "RPBE-D3": -0.14, "HSE06-D3": -0.17, "ωB97M-V": -0.12}], "agreement": {"margin": 0.05, "all methods": {"on_each_member's_sign": {"agree": 1, "disagree": 0, "too_close_to_tell": 1}, "on_each_pair's_order": {"agree": 0, "disagree": 0, "too_close_to_tell": 1}}, "RPA+rSE against CCSD(T)-corrected": {"on_each_member's_sign": {"agree": 2, "disagree": 0}, "on_each_pair's_order": {"agree": 0, "disagree": 0, "too_close_to_tell": 1}, "mean_difference": -0.01, "mean_absolute_difference_as_percent_of_the_mean_size": 11.8, "mean_absolute_difference_in_changes_between_members_as_percent_of_their_mean_size": null}, "RPA against CCSD(T)-corrected": {"on_each_member's_sign": {"agree": 1, "disagree": 0, "too_close_to_tell": 1}, "on_each_pair's_order": {"agree": 0, "disagree": 0, "too_close_to_tell": 1}, "mean_difference": 0.04, "mean_absolute_difference_as_percent_of_the_mean_size": 47.1, "mean_absolute_difference_in_changes_between_members_as_percent_of_their_mean_size": null}, "r²SCAN+rVV10 against CCSD(T)-corrected": {"on_each_member's_sign": {"agree": 2, "disagree": 0}, "on_each_pair's_order": {"agree": 0, "disagree": 0, "too_close_to_tell": 1}, "mean_difference": -0.025, "mean_absolute_difference_as_percent_of_the_mean_size": 29.4, "mean_absolute_difference_in_changes_between_members_as_percent_of_their_mean_size": null}, "rev-vdW-DF2 against CCSD(T)-corrected": {"on_each_member's_sign": {"agree": 2, "disagree": 0}, "on_each_pair's_order": {"agree": 0, "disagree": 0, "too_close_to_tell": 1}, "mean_difference": -0.025, "mean_absolute_difference_as_percent_of_the_mean_size": 29.4, "mean_absolute_difference_in_changes_between_members_as_percent_of_their_mean_size": null}, "RPBE-D3 against CCSD(T)-corrected": {"on_each_member's_sign": {"agree": 2, "disagree": 0}, "on_each_pair's_order": {"agree": 0, "disagree": 0, "too_close_to_tell": 1}, "mean_difference": -0.04, "mean_absolute_difference_as_percent_of_the_mean_size": 47.1, "mean_absolute_difference_in_changes_between_members_as_percent_of_their_mean_size": null}, "HSE06-D3 against CCSD(T)-corrected": {"on_each_member's_sign": {"agree": 2, "disagree": 0}, "on_each_pair's_order": {"agree": 0, "disagree": 0, "too_close_to_tell": 1}, "mean_difference": -0.06, "mean_absolute_difference_as_percent_of_the_mean_size": 70.6, "mean_absolute_difference_in_changes_between_members_as_percent_of_their_mean_size": null}, "ωB97M-V against CCSD(T)-corrected": {"on_each_member's_sign": {"agree": 2, "disagree": 0}, "on_each_pair's_order": {"agree": 0, "disagree": 0, "too_close_to_tell": 1}, "mean_difference": -0.02, "mean_absolute_difference_as_percent_of_the_mean_size": 23.5, "mean_absolute_difference_in_changes_between_members_as_percent_of_their_mean_size": null}}}]}